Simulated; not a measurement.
{"material": "ScGe", "structure_type": "space group Cmcm", "space_group": "Cmcm (63)", "method": "Plane-wave PAW DFT, on a perfect, fully ordered crystal. r²SCAN, PBEsol and RPBE each relaxed it at 0 K within its space group, and searched its primitive cell for a lower electronic or magnetic state. Each keeps its own lattice. The main method is r²SCAN, whose lattice and moments any further method takes, with no such search. Spin–orbit coupling is left out unless it's named. The values are thermal means at 295 K over the interpolated bands' Fermi surface, of both spins. ρλ is the resistivity times the mean free path if every state has the same path, and at equal specularity and reflection a lower one usually means that walls and grain boundaries cost less. Its mean is that of the mean conductivity. The ballistic conductance is per area of the named plane. Sheets are counted in the double-zone scheme where the space group sticks bands together. A separate HSE06 run did search for a lower state, and the doubts give its result. These values have no lab check of their own.", "conventional_cell_by_method": {"r²SCAN": {"a_A": 4.0125, "b_A": 10.0843, "c_A": 3.7679}, "PBEsol": {"a_A": 3.977, "b_A": 10.0007, "c_A": 3.7367}, "RPBE": {"a_A": 4.0662, "b_A": 10.2264, "c_A": 3.8202}}, "primitive_cell_in_r²SCAN": {"vectors_A": [[2.0062, -5.0421, 0.0], [2.0062, 5.0421, 0.0], [0.0, 0.0, 3.7679]], "fractional_sites": [["Sc", 0.8636, 0.1364, 0.25], ["Sc", 0.1364, 0.8636, 0.75], ["Ge", 0.5897, 0.4103, 0.25], ["Ge", 0.4103, 0.5897, 0.75]]}, "by_method": {"r²SCAN": {"rho_lambda_1e-16_ohm_m2": {"along a": 50.4, "along b": 29.5, "along c": 7.4, "mean": 15.9}, "ballistic_conductance_1e15_S_m2": {"(001)": 0.779, "(100)": 0.231, "(010)": 0.316, "(110)": 0.253, "(101)": 0.58, "(011)": 0.732, "(111)": 0.562, "mean over all planes": 0.472}, "area_of_both_spins_per_A2": 19.3, "mean_speed_1e5_m_s": 5.14, "states_per_eV_and_atom": 0.47}, "PBEsol": {"rho_lambda_1e-16_ohm_m2": {"along a": 48.5, "along b": 28.3, "along c": 7.24, "mean": 15.5}, "ballistic_conductance_1e15_S_m2": {"(001)": 0.797, "(100)": 0.235, "(010)": 0.328, "(110)": 0.258, "(101)": 0.594, "(011)": 0.749, "(111)": 0.577, "mean over all planes": 0.485}, "area_of_both_spins_per_A2": 19.8, "mean_speed_1e5_m_s": 4.81, "states_per_eV_and_atom": 0.498}, "RPBE": {"rho_lambda_1e-16_ohm_m2": {"along a": 50.1, "along b": 29.8, "along c": 7.6, "mean": 16.2}, "ballistic_conductance_1e15_S_m2": {"(001)": 0.76, "(100)": 0.229, "(010)": 0.312, "(110)": 0.249, "(101)": 0.566, "(011)": 0.714, "(111)": 0.55, "mean over all planes": 0.463}, "area_of_both_spins_per_A2": 18.9, "mean_speed_1e5_m_s": 4.66, "states_per_eV_and_atom": 0.529}, "r²SCAN with spin–orbit coupling": {"rho_lambda_1e-16_ohm_m2": {"along a": 50.4, "along b": 29.5, "along c": 7.41, "mean": 15.9}, "ballistic_conductance_1e15_S_m2": {"(001)": 0.778, "(100)": 0.231, "(010)": 0.315, "(110)": 0.253, "(101)": 0.579, "(011)": 0.731, "(111)": 0.562, "mean over all planes": 0.472}, "area_of_both_spins_per_A2": 19.2, "mean_speed_1e5_m_s": 5.13, "states_per_eV_and_atom": 0.471}, "LAK": {"rho_lambda_1e-16_ohm_m2": {"along a": 50.9, "along b": 28.9, "along c": 7.38, "mean": 15.8}, "ballistic_conductance_1e15_S_m2": {"(001)": 0.781, "(100)": 0.226, "(010)": 0.321, "(110)": 0.25, "(101)": 0.582, "(011)": 0.734, "(111)": 0.565, "mean over all planes": 0.475}, "area_of_both_spins_per_A2": 19.3, "mean_speed_1e5_m_s": 5.43, "states_per_eV_and_atom": 0.436}, "TASK": {"rho_lambda_1e-16_ohm_m2": {"along a": 49.6, "along b": 30.6, "along c": 7.47, "mean": 16.1}, "ballistic_conductance_1e15_S_m2": {"(001)": 0.773, "(100)": 0.236, "(010)": 0.31, "(110)": 0.257, "(101)": 0.574, "(011)": 0.726, "(111)": 0.556, "mean over all planes": 0.467}, "area_of_both_spins_per_A2": 19.0, "mean_speed_1e5_m_s": 5.53, "states_per_eV_and_atom": 0.444}, "HSE06": {"rho_lambda_1e-16_ohm_m2": {"along a": 52.8, "along b": 29.4, "along c": 7.38, "mean": 15.9}, "ballistic_conductance_1e15_S_m2": {"(001)": 0.78, "(100)": 0.222, "(010)": 0.317, "(110)": 0.246, "(101)": 0.58, "(011)": 0.733, "(111)": 0.562, "mean over all planes": 0.471}, "area_of_both_spins_per_A2": 19.2, "mean_speed_1e5_m_s": 6.24, "states_per_eV_and_atom": 0.377}}, "mean_rho_lambda": {"range_across_methods_as_percent_of_their_mean": 4.7, "over_copper's_in_the_same_functional": {"r²SCAN": 2.42, "PBEsol": 2.37, "RPBE": 2.34, "r²SCAN with spin–orbit coupling": 2.41, "LAK": 2.4, "TASK": 2.44, "HSE06": 2.42}}, "sheets_in_r²SCAN_at_0_K_with_at_least_1_percent_of_the_area": [{"copies": 1, "form": "open", "percent_of_the_area": 48.0, "mean_speed_1e5_m_s": 5.12}, {"copies": 2, "form": "open", "percent_of_the_area": 52.0, "mean_speed_1e5_m_s": 5.13}], "percent_of_the_projected_states_within_0.1_eV_of_the_Fermi_level_in_r²SCAN": {"Sc s": 1, "Sc p": 2, "Sc d": 75, "Ge p": 20, "Ge d": 1}, "notes_on_the_results": {"doubts": ["In HSE06 the program warned of a possible lower state, with a gap or unpaired spins, though true metals can get that warning too. A search of the primitive cell found none."]}, "run_times": ["r²SCAN relaxation of the crystal, with a search for lower electronic states, in the DFT code (4 atoms): 75 s on 32 vCPUs (AMD EPYC).", "PBEsol relaxation of the crystal, with a search for lower electronic states, in the DFT code (4 atoms): 82 s on 32 vCPUs (Intel Xeon).", "RPBE relaxation of the crystal, with a search for lower electronic states, in the DFT code (4 atoms): 124 s on 32 vCPUs (Intel Xeon).", "r²SCAN Fermi surface, in the DFT code (4 atoms): 26 s on 16 vCPUs (Intel Xeon 6975P-C).", "PBEsol Fermi surface, in the DFT code (4 atoms): 14 s on 16 vCPUs (Intel Xeon 6975P-C).", "RPBE Fermi surface, in the DFT code (4 atoms): 25 s on 16 vCPUs (Intel Xeon).", "r²SCAN with spin–orbit coupling Fermi surface, in the DFT code (4 atoms): 103 s on 16 vCPUs (Intel Xeon).", "LAK Fermi surface, in the DFT code (4 atoms): 19 s on 16 vCPUs (Intel Xeon 6975P-C).", "TASK Fermi surface, in the DFT code (4 atoms): 27 s on 16 vCPUs (Intel Xeon 6975P-C).", "HSE06 Fermi surface, in the DFT code (4 atoms): 69 s on 16 vCPUs (Intel Xeon).", "HSE06 Fermi surface after a search for lower electronic states, in the DFT code (4 atoms): 173 s on 16 vCPUs (Intel Xeon)."]}